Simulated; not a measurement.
{"material": "I-42m Cu₂HgGeS₄(001) on F-43m GaAs(100)", "family": "junctions of semiconductors and insulators", "design": {"substrate": "GaAs", "film": "Cu2HgGeS4", "fit": 1}, "method": "One abrupt interface between two stoichiometric slabs in vacuum, at 0 K, with the film strained to the substrate. Indices are on the axes of each space group's standard setting. Each crystal was relaxed beforehand in r²SCAN+rVV10 in VASP. The learned potential PET-MAD ranked its faces and endings, and with D3 chose the arrangement, and but for magnetic metals and some other magnets set the film's thinning and inner displacements and each slab's far face, which DFT holds as they are. r²SCAN+rVV10 in our DFT code (PAW, 480 eV, dipole correction) relaxed up to 6 Å on each side of the interface, and the same atoms of each slab alone, for up to three pairs of endings. The values are those of the pair with the highest work of separation less the cost of its two cuts, which is the potential's less what the bare slabs gain in DFT. Band edges are those of the unstrained bulk crystals in HSE06, plus any spin–orbit shift from r²SCAN in VASP, lined up by the atoms' potentials in each slab's middle, and followed to the interface along any field there.", "check_against_measurements": {"summary": "The valence offsets were compared with published measurements on 103 pairs, whatever face was measured, and the conduction offsets on 40, many of them derived from measured gaps. They were 0.91 and 0.93 eV off (root mean square). Half of the valence offsets were within 0.38 eV, but 19 missed by over 1 eV, and the worst by 3.9 eV. Sorted afterwards, those with a face that is said to be made neutral by a partly filled plane, or with a warning of a field, did no better than predicting no change, and those with a gap of over 6 eV were about 1.2 eV off. The work and the dipole are unchecked. About a fifth of the library was added after this comparison: most of its magnets, ordered alloys and semimetals, every crystal of over 24 atoms, and those with Pr, Nd or a noble gas.", "properties": {"valence offset": {"bar": "missed, with a mean error in a change of 0.92 eV, against a bar of 0.35 and 1.76 for predicting no change", "least_change_taken_as_resolved": "0.95 eV"}, "conduction offset": {"bar": "missed, with a mean error in a change of 0.70 eV, against a bar of 0.35 and 1.42 for predicting no change", "least_change_taken_as_resolved": "0.95 eV"}}}, "warnings": ["Spin–orbit coupling may close or invert Cu₂HgGeS₄'s gap, which these edges don't allow for, so they may be out by a few tenths of an eV.", "Nothing tests how far the two crystals would react in time, or whether this interface could be grown. Other faces, endings or oxygen contents can give very different values."], "caution": "Some of these results are doubtful; see the notes after them.", "substrate": {"formula": "GaAs", "space_group": "F-43m", "lattice_lengths_A": [5.65, 5.65, 5.65], "face": "(100)", "cells_in_the_ending": 2, "outer_planes_before_relaxing": "Ga, As₂ at 1.4 Å, Ga₂ at 2.8 Å", "on_the_relaxed_bare_face": "each element's outermost atom lies at a depth of 0.0 Å for Ga and 0.1 Å for As", "hse06_gap_eV": 1.31, "r2scan_rvv10_gap_without_spin_orbit_coupling_eV": 1.02, "spin_orbit_coupling_included": true, "bare_ionisation_energy_eV": 4.86, "bare_electron_affinity_eV": 3.55}, "film": {"formula": "Cu2HgGeS4", "space_group": "I-42m", "lattice_lengths_A": [5.491, 5.491, 10.44], "face": "(001)", "cells_in_the_ending": 1, "outer_planes_before_relaxing": "Cu, S₂ at 1.2 Å, HgGe at 2.6 Å (the cut goes through a plane of Cu₂, and leaves it partly filled, with Cu)", "on_the_relaxed_bare_face": "each element's outermost atom lies at a depth of 0.0 Å for Cu, 0.1 Å for S, 1.4 Å for Hg and 1.5 Å for Ge", "note": "The lattice lengths are the unstrained crystal's, and the bare levels the strained film's.", "hse06_gap_eV": 1.08, "r2scan_rvv10_gap_without_spin_orbit_coupling_eV": 0.31, "spin_orbit_coupling_included": true, "bare_ionisation_energy_eV": 5.51, "bare_electron_affinity_eV": 4.43}, "fit": "1 cell of Cu₂HgGeS₄(001) on 2 of GaAs(100), with [100] along [001], in 31.9 Å² and 72 atoms; the film is strained by +2.9% and +2.9% in the plane and −4.0% along its normal", "values": {"valence_offset_eV": -1.12, "conduction_offset_eV": -1.34, "work_of_separation_J_per_m2": 1.21, "shortest_distance_across_A": 2.34, "interface_dipole_eV": -0.46, "alignment": "a broken gap (type III), with the lower conduction edge in Cu₂HgGeS₄ and the higher valence edge in GaAs"}, "standard_errors": {"valence_offset_eV": 0.2, "conduction_offset_eV": 0.2, "interface_dipole_eV": 0.2}, "definitions": {"valence_offset_eV": "The film's valence edge less the substrate's.", "conduction_offset_eV": "The film's conduction edge less the substrate's.", "work_of_separation_J_per_m2": "The energy to part the interface into two relaxed slabs, with the film still strained.", "shortest_distance_across_A": "The shortest distance between an atom of the substrate and one of the film.", "interface_dipole_eV": "How far joining raises the film's levels against the substrate's, from where a common vacuum level puts them.", "standard_errors": "Rough allowances for tied endings, a field in a slab, charge in r²SCAN's bands or a semimetal's gap on the k-mesh. They aren't statistical, and leave out the method's own error."}, "search": ["the learned potential PET-MAD, with D3's dispersion, relaxed 32 placings of 2 pairs of endings, and has a work of separation of 1.20 J/m² for this one", "GaAs(100) is made neutral by a partly filled outer plane, and ends, before relaxing and in 2 cells of its face, in Ga, As₂ at 1.4 Å, Ga₂ at 2.8 Å", "Cu₂HgGeS₄ ends, before relaxing and in one cell of its face, in Cu, S₂ at 1.2 Å, HgGe at 2.6 Å (the cut goes through a plane of Cu₂, and leaves it partly filled, with Cu)"], "other_endings": ["in the same DFT with GaAs ending in As, Ga₂ at 1.4 Å, As₂ at 2.8 Å, which ranks 1.07 J/m² behind: valence offset +0.50 eV, conduction offset +0.27 eV, dipole +0.03 eV and work of separation 0.51 J/m², with a bare ionisation energy of 5.98 eV for GaAs and Cu–As nearest across (its joined cell's furthest atom, of Cu, moved 0.67 Å; less sure, for charge in r²SCAN's own bands and states deep in a bare slab's gap)"], "bonding": "shortest distance across 2.34 Å (Cu–As, the film's atom first); contacts within 1.17 times their covalent radii and 0.7 Å of both atoms' shortest: Cu–As 6.3 per nm² at 2.34 Å, S–Ga 6.3 per nm² at 2.52 Å", "structure": {"cell_A": [[3.995, 3.995, 0.0], [-3.995, 3.995, 0.0], [0.0, 0.0, 60.48]], "symbols": "Ga As As Ga Ga As As Ga Ga As As Ga Ga As As Ga Ga As As Ga Ga As As Ga Ga As As Ga Ga As As Ga Cu S S Hg Ge S S Cu Cu S S Hg Ge S S Cu Cu S S Hg Ge S S Cu Cu S S Hg Ge S S Cu Cu S S Hg Ge S S Cu", "substrate_atoms": 32, "positions_from_the_learned_potential_A": [[-3.99, 3.99, 7.52], [-0.0, 5.7, 7.61], [-0.01, 2.29, 7.61], [1.99, 2.0, 9.12], [1.99, 5.99, 9.12], [-2.0, 3.99, 10.57], [2.0, 3.99, 10.57], [0.0, 0.0, 11.98], [-0.0, 3.99, 11.98], [-0.0, 5.99, 13.39], [-0.0, 2.0, 13.39], [2.0, 2.0, 14.8], [-2.0, 2.0, 14.8], [-2.0, 3.99, 16.21], [2.0, 3.99, 16.21], [0.0, 0.0, 17.63], [-0.0, 3.99, 17.63], [-0.0, 5.99, 19.04], [-0.0, 2.0, 19.04], [2.0, 2.0, 20.45], [-2.0, 2.0, 20.45], [-2.0, 3.99, 21.86], [2.0, 3.99, 21.86], [0.0, 0.01, 23.29], [0.0, 4.0, 23.28], [0.01, 6.0, 24.68], [-0.02, 2.0, 24.69], [2.0, 2.01, 26.07], [-2.0, 2.01, 26.14], [-2.15, 4.05, 27.52], [2.14, 3.96, 27.52], [-0.0, 4.01, 28.56], [3.99, 3.99, 52.96], [1.88, 4.25, 52.86], [-1.89, 3.74, 52.87], [-1.99, 5.99, 51.58], [1.99, 5.99, 51.44], [0.18, 6.0, 50.08], [-0.19, 2.0, 50.09], [-0.01, 4.0, 48.97], [-0.01, 0.01, 48.97], [-2.0, 4.2, 47.84], [1.99, 3.79, 47.84], [2.0, 5.99, 46.46], [1.99, 2.0, 46.47], [0.2, 2.0, 45.09], [-0.21, 6.0, 45.09], [3.99, 4.0, 43.96], [-0.01, 4.0, 43.96], [1.99, 4.2, 42.82], [-2.0, 3.79, 42.83], [2.0, 2.0, 41.45], [1.99, 6.0, 41.45], [0.2, 6.0, 40.08], [-0.21, 2.0, 40.08], [-0.01, 4.0, 38.95], [-0.01, 0.01, 38.95], [-2.0, 4.2, 37.81], [1.99, 3.79, 37.81], [2.0, 5.99, 36.44], [1.99, 2.0, 36.44], [0.2, 2.0, 35.07], [-0.21, 6.0, 35.07], [-0.0, 0.01, 33.96], [-0.0, 4.01, 33.95], [2.01, 4.23, 32.81], [-2.01, 3.77, 32.81], [1.99, 2.0, 31.58], [-2.0, 2.0, 31.4], [0.14, 5.98, 30.09], [-0.15, 2.02, 30.09], [-0.0, 0.01, 28.98]], "relaxed_positions_A": [[-3.99, 3.99, 7.52], [-0.0, 5.7, 7.61], [-0.01, 2.29, 7.61], [1.99, 2.0, 9.12], [1.99, 5.99, 9.12], [-2.0, 3.99, 10.57], [2.0, 3.99, 10.57], [0.0, 0.0, 11.98], [0.0, 3.99, 11.98], [0.0, 5.99, 13.39], [0.0, 2.0, 13.39], [2.0, 2.0, 14.8], [-2.0, 2.0, 14.8], [-2.0, 3.99, 16.21], [2.0, 3.99, 16.21], [0.0, 0.0, 17.63], [0.0, 3.99, 17.63], [0.0, 5.99, 19.04], [0.0, 2.0, 19.04], [2.0, 2.0, 20.45], [-2.0, 2.0, 20.45], [-2.0, 3.99, 21.86], [2.0, 3.99, 21.86], [-0.0, 0.0, 23.27], [-0.0, 4.0, 23.28], [0.02, 6.0, 24.68], [-0.02, 2.0, 24.68], [2.0, 2.0, 26.06], [-2.0, 2.0, 26.14], [-2.13, 4.05, 27.52], [2.13, 3.95, 27.52], [-0.0, 4.0, 28.56], [3.99, 3.99, 52.98], [1.88, 4.25, 52.88], [-1.89, 3.74, 52.88], [-1.99, 5.99, 51.6], [1.99, 5.99, 51.45], [0.19, 6.0, 50.1], [-0.19, 2.0, 50.11], [-0.01, 4.0, 48.98], [-0.01, 0.01, 48.99], [-2.0, 4.2, 47.85], [2.0, 3.79, 47.86], [2.0, 5.99, 46.48], [2.0, 2.0, 46.48], [0.2, 2.01, 45.11], [-0.21, 6.0, 45.11], [3.99, 4.0, 43.97], [-0.0, 4.0, 43.98], [1.99, 4.2, 42.84], [-2.0, 3.79, 42.84], [2.0, 2.0, 41.47], [2.0, 6.0, 41.47], [0.2, 6.0, 40.09], [-0.21, 2.0, 40.1], [-0.0, 4.0, 38.96], [-0.0, 0.01, 38.96], [-2.0, 4.2, 37.83], [2.0, 3.79, 37.83], [2.0, 5.99, 36.45], [2.0, 2.0, 36.46], [0.2, 2.01, 35.08], [-0.21, 6.0, 35.08], [-0.0, 0.01, 33.96], [-0.0, 4.0, 33.94], [2.01, 4.22, 32.82], [-2.01, 3.78, 32.82], [1.99, 2.0, 31.52], [-2.0, 2.0, 31.42], [0.15, 6.0, 30.09], [-0.15, 2.0, 30.08], [-0.0, 0.01, 28.94]], "largest_force_eV_per_A": 0.025}, "notes_on_the_results": {"known_limit": "Our DFT code often warns that a k-mesh, which is shifted off Γ, lacks the crystal's symmetry. For 107 bulk crystals with that warning, the HSE06 gaps were within 0.1 eV of VASP's. Its effect on the slabs is untested. ", "warnings": ["GaAs's bare levels, and so the dipole, are those of its partly filled plane, and may be far from a real surface's. So may the line-up, where the crystals hardly bond.", "Cu₂HgGeS₄'s bare levels, and so the dipole, are those of its partly filled plane, and may be far from a real surface's. So may the line-up, where the crystals hardly bond.", "In r²SCAN's narrower gaps the two crystals' bands overlap, so charge that passes between them may make the offsets too small."]}, "run_times": ["structure search with the learned potential PET-MAD and D3 (72 atoms): 184 s on 16 vCPUs (AMD EPYC).", "r²SCAN+rVV10 potentials and edges of a bulk crystal in our DFT code, 2 runs (2 to 8 atoms): 6 to 9 s each on 16 vCPUs (AMD EPYC, Intel Xeon).", "HSE06 band edges of a bulk crystal in our DFT code, 2 runs (2 to 8 atoms): 11 to 14 s each on 16 vCPUs (AMD EPYC, Intel Xeon).", "r²SCAN+rVV10 relaxation of a slab in our DFT code, 5 runs (32 to 72 atoms): 37 to 286 s each on 16 vCPUs (AMD EPYC).", "r²SCAN+rVV10 single point of a slab in our DFT code, 5 runs (32 to 72 atoms): 21 to 131 s each on 16 vCPUs (AMD EPYC)."]}